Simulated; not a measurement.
{"formula": "Ba10Bi7Sb3O30", "space_group": "P-1", "property": "orbital make-up of the electronic states", "method": {"name": "r²SCAN, with Löwdin's projections of the states", "program": "our DFT code", "known_error": "In our tests on 61 crystals, our DFT code and VASP agreed within 0.05 eV on a centre and 1 point on a share nine times in ten, but another choice of orbitals often changes a share by 10 to 60% of itself, and typically moves a centre by 0.1 eV, or by 0.3 for an early metal's d and 0.7 for a metal's p."}, "notes": ["Our DFT code projects the states on free atoms' orbitals, made orthogonal by Löwdin's method, and our own script averages over energy, so counts and shares are approximate.", "A shell's centre is the mean energy of the middle 80% of its filled states, over all its element's atoms, and its marks are the means around their 10% and 90% points. Its count includes its share of the bonds, so a formally empty shell has one too.", "What a shell has below the lowest energy that is counted, as in the 2s bands of N, O and F, is left out, so its count can be short.", "Energies are from the valence-band top, and states are counted down to −12 eV, or −17 for Ba 5p, Bi 6s and Sb 5s. A shell may have gaps between its marks, so its centre is a mean and needn't be a level. Weight in a distant band can pull a mark far out, and the centre too.", "The shares of the highest filled and the lowest empty state are means over any states that are degenerate with them. Those within 0.3 eV can differ, since a flatter band nearby can outweigh that state.", "The rest of the states lies in shells that aren't named, such as most elements' outer s, or in no orbital, as between the atoms. Most metals' empty p shells aren't projected on, so their neighbours' counts and shares take in part of that weight.", "The empty d shell of Ba is projected on for the shares, and not for the counts.", "The d shell of Ba is wide enough to take in part of the neighbours' states, so its weight in the filled states can be too high.", "These states are calculated without spin–orbit coupling, which would split Ba 5p, Bi 6p and Sb 5p."], "structure": {"cell": {"a": 6.1, "b": 10.535, "c": 13.719, "alpha": 74.85, "beta": 76.59, "gamma": 73.22}, "sites": [["Ba", "2i", 0.0001, 0.25, 0.7437], ["Ba", "2i", 0.204, 0.1497, 0.4513], ["Ba", "2i", 0.2004, 0.6545, 0.945], ["Ba", "2i", 0.3946, 0.0508, 0.1533], ["Ba", "2i", 0.4054, 0.553, 0.6477], ["Bi", "1a", 0, 0, 0], ["Bi", "2i", 0.1951, 0.3995, 0.2023], ["Bi", "2i", 0.3973, 0.8006, 0.4022], ["Bi", "2i", 0.399, 0.3007, 0.8996], ["Sb", "1g", 0, 0.5, 0.5], ["Sb", "2i", 0.1989, 0.9017, 0.6993], ["O", "2i", -0.0101, 0.7774, 0.7216], ["O", "2i", 0.0548, 0.9415, 0.352], ["O", "2i", 0.0799, 0.9306, 0.8433], ["O", "2i", 0.118, 0.4745, 0.3561], ["O", "2i", 0.1486, 0.4739, 0.8412], ["O", "2i", 0.1622, 0.1796, 0.9225], ["O", "2i", 0.1994, 0.6306, 0.4775], ["O", "2i", 0.2741, 0.3312, 0.0514], ["O", "2i", 0.2601, 0.3455, 0.548], ["O", "2i", 0.3183, 0.8732, 0.5558], ["O", "2i", 0.3493, 0.8711, 0.043], ["O", "2i", 0.3711, 0.5729, 0.1238], ["O", "2i", 0.4032, 0.03, 0.6754], ["O", "2i", 0.4523, 0.7458, 0.7496], ["O", "2i", 0.4759, 0.7319, 0.2515]], "relaxed_in": "r²SCAN", "starting_structure": "a guess, made by putting other elements into another crystal's structure, and relaxing or resizing it with learned potentials"}, "values": {"filled_shells": {"Ba 5p": {"electrons_per_atom": 5.9, "centre_eV": -11.8, "lower_mark_eV": -12.0, "upper_mark_eV": -11.3}, "Bi 6s": {"electrons_per_atom": 1.5, "centre_eV": -8.56, "lower_mark_eV": -11.1, "upper_mark_eV": -0.8}, "Bi 6p": {"electrons_per_atom": 1.2, "centre_eV": -4.69, "lower_mark_eV": -7.4, "upper_mark_eV": -2.8}, "Sb 5s": {"electrons_per_atom": 0.7, "centre_eV": -8.37, "lower_mark_eV": -10.5, "upper_mark_eV": -5.5}, "Sb 5p": {"electrons_per_atom": 1.1, "centre_eV": -5.05, "lower_mark_eV": -6.9, "upper_mark_eV": -2.9}, "O 2p": {"electrons_per_atom": 5.2, "centre_eV": -2.77, "lower_mark_eV": -5.9, "upper_mark_eV": -1.5}}, "shares_within_0.3_eV_of_the_valence_band_top_percent": {"O 2p": 72, "Bi 6s": 21, "Bi 6p": 1, "Sb 5p": 1, "Ba 5d": 1, "the rest": 4}, "shares_within_0.3_eV_of_the_conduction_band_bottom_percent": {"O 2p": 45, "Bi 6s": 26, "Bi 6p": 17, "Sb 5s": 1, "Ba 5d": 1, "Sb 5p": 1, "the rest": 9}, "shares_of_the_highest_filled_state_percent": {"O 2p": 74, "Bi 6s": 22, "Sb 5s": 1, "the rest": 3}, "shares_of_the_lowest_empty_state_percent": {"O 2p": 41, "Bi 6s": 24, "Bi 6p": 20, "Sb 5s": 3, "Ba 5d": 1, "the rest": 10}}, "ground_state": {"method": "r²SCAN", "program": "our DFT code", "energy_above_hull_meV_per_atom": 2, "magnetic_order": "none"}, "notes_on_the_results": {"notes": ["The highest energy at which Ba 5p holds most of the states is −11.58 eV, with no empty range between that and the next filled states.", "The remaining notes are on the crystal's structure and ground state.", "At its size, the gap in r²SCAN is typically 20 to 40% too narrow, by our tests, and can be under half the real one."]}, "run_times": {"this_property": ["Our DFT code, r²SCAN single point with density of states, 2 runs (50 atoms, 45 k-points, 300-point k-mesh for the density of states): 13 to 18 min each on 16 vCPUs (Intel Xeon).", "Of these, the runs added for the analysis of the shells (methods run: r²SCAN) used 3.5 vCPU-hours.", "Of these, the runs added for the analysis of the band edges (methods run: r²SCAN) used 4.8 vCPU-hours.", "A calculation may also rest on runs that weren't added for it."]}}